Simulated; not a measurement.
{"series": "Pairs of Al on a site of Sn with a defect on a site of Sn in rutile SnO2, at the charge +1", "what_changes": "the partner", "about": "These values are gathered from the members' own records, and the series may have further members that aren't given here. A pair of members is compared in the methods that have both. The methods disagree on it if two put it in opposite orders, each by more than any stated margin, and it's otherwise too close to tell if one is within that margin. Signs are counted likewise. A percentage is null where the mean size is within the margin. Agreement between methods doesn't show that they're right.", "quantities": [{"quantity": "the relaxation volume with the Fermi level tied to the conduction band's edge, in Å³", "methods_and_checks": ["Plane-wave PAW DFT, from supercells' stresses, with each method on its own lattice. Against measurements, and as a share of their mean size, HSE06 missed the volumes of 12 dopants in Si, Ge, GaAs and diamond by 20% on average, the pressure shifts of 16 levels in Si, Ge, GaAs and InP by 19%, and the traceless dipoles of 6 defects in Si and diamond by 26%, with every clear sign right. Most of those levels' shifts are largely the band's own. No other host was checked, and so no oxide or nitride."], "members": [{"member": "Nb on a site of Sn", "HSE06": 0.0, "DD-r²SCAN": 0.5, "HSEsol": -0.1}, {"member": "Sb on a site of Sn", "HSE06": -0.9, "DD-r²SCAN": -0.8, "HSEsol": -1.1}, {"member": "Ta on a site of Sn", "HSE06": 0.0, "DD-r²SCAN": 0.5, "HSEsol": -0.1}], "agreement": {"margin": 0.7, "all methods": {"on_each_member's_sign": {"agree": 1, "disagree": 0, "too_close_to_tell": 2}, "on_each_pair's_order": {"agree": 2, "disagree": 0, "too_close_to_tell": 1}}, "DD-r²SCAN against HSE06": {"on_each_member's_sign": {"agree": 1, "disagree": 0, "too_close_to_tell": 2}, "on_each_pair's_order": {"agree": 2, "disagree": 0, "too_close_to_tell": 1}, "mean_difference": 0.367, "mean_absolute_difference_as_percent_of_the_mean_size": null, "mean_absolute_difference_in_changes_between_members_as_percent_of_their_mean_size": null}, "HSEsol against HSE06": {"on_each_member's_sign": {"agree": 1, "disagree": 0, "too_close_to_tell": 2}, "on_each_pair's_order": {"agree": 2, "disagree": 0, "too_close_to_tell": 1}, "mean_difference": -0.133, "mean_absolute_difference_as_percent_of_the_mean_size": null, "mean_absolute_difference_in_changes_between_members_as_percent_of_their_mean_size": null}}}]}